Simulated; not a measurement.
{"series": "Reactions with NH3 in the gas: protolysis, by its H–NH2, at a precursor's C2H5", "what_changes": "the precursor, which may be a fragment of one or the product of its earlier exchanges, and may never have been made", "about": "These values are gathered from the members' own records, and the series may have further members that aren't given here. A pair of members is compared in the methods that have both. The methods disagree on it if two put it in opposite orders, each by more than any stated margin, and it's otherwise too close to tell if one is within that margin. Signs are counted likewise. A percentage is null where the mean size is within the margin. Agreement between methods doesn't show that they're right.", "quantities": [{"quantity": "the reaction's enthalpy at 298 K, in kJ/mol", "methods_and_checks": ["Single points in def2-TZVPD in PySCF, on ωB97X-D3(BJ) structures (or in a few cases ωB97X-V's) that the learned potential OrbMol-v2 proposed, with harmonic thermal terms. Each is one reaction of free molecules in the gas, which was listed by rule, and the pair may react faster in another way. Against measurements on small molecules, ωB97M-V missed three of our five marks. Its reaction enthalpies are off by 7 kJ/mol on average (8%) in 27 cases with no transition metal, which passed, and by 20 (24%) in 14 with one, which missed. Its 16 rates of abstraction are off threefold on average, which passed. Its 12 other rates are off twentyfold, and their changes between like cases by 106%, which missed. The worst are its only two of transition metals: Ti(NMe2)4 with NH3 is ten million times too slow, for no known reason, and Fe(CO)4 with H2, which changes spin, 20,000 times too fast. Its 20 activation energies are off by 7 kJ/mol (42%), which missed. In that order CCSD(T), which lacks that Ti case, is off by 6%, 16%, elevenfold, eightfold and 21%. Four more cases have no calculated rate. Nearly all the rates are of silanes and germanes, and none is of Mo, W, Ru, Rh or Ir, nor of an exchange between centres, a silylation, an addition to an oxo or a transfer of O."], "members": [{"member": "Al(C2H5)(NH2)2 + NH3 → Al(NH2)3 + C2H6", "ωB97M-V": -91.3, "PW6B95-D3(BJ)": -92.3, "PBE0-D3(BJ)": -87.4, "r²SCAN-D4": -93.7}, {"member": "Al(C2H5)2(NH2) + NH3 → Al(C2H5)(NH2)2 + C2H6", "ωB97M-V": -98.0, "PW6B95-D3(BJ)": -99.0, "PBE0-D3(BJ)": -94.1, "r²SCAN-D4": -100.3}, {"member": "Ga(C2H5)(NH2)2 + NH3 → Ga(NH2)3 + C2H6", "ωB97M-V": -44.2, "PW6B95-D3(BJ)": -45.8, "PBE0-D3(BJ)": -42.3, "r²SCAN-D4": -45.4}, {"member": "Ga(C2H5)2(NH2) + NH3 → Ga(C2H5)(NH2)2 + C2H6", "ωB97M-V": -54.8, "PW6B95-D3(BJ)": -56.2, "PBE0-D3(BJ)": -52.6, "r²SCAN-D4": -56.0}, {"member": "Zn(C2H5)(NH2) + NH3 → Zn(NH2)2 + C2H6", "ωB97M-V": -41.0, "PW6B95-D3(BJ)": -41.3, "PBE0-D3(BJ)": -38.4, "r²SCAN-D4": -42.3}], "agreement": {"margin": 4.0, "all methods": {"on_each_member's_sign": {"agree": 5, "disagree": 0}, "on_each_pair's_order": {"agree": 9, "disagree": 0, "too_close_to_tell": 1}}, "PW6B95-D3(BJ) against ωB97M-V": {"on_each_member's_sign": {"agree": 5, "disagree": 0}, "on_each_pair's_order": {"agree": 9, "disagree": 0, "too_close_to_tell": 1}, "mean_difference": -1.06, "mean_absolute_difference_as_percent_of_the_mean_size": 1.6, "mean_absolute_difference_in_changes_between_members_as_percent_of_their_mean_size": 1.9}, "PBE0-D3(BJ) against ωB97M-V": {"on_each_member's_sign": {"agree": 5, "disagree": 0}, "on_each_pair's_order": {"agree": 9, "disagree": 0, "too_close_to_tell": 1}, "mean_difference": 2.9, "mean_absolute_difference_as_percent_of_the_mean_size": 4.4, "mean_absolute_difference_in_changes_between_members_as_percent_of_their_mean_size": 3.5}, "r²SCAN-D4 against ωB97M-V": {"on_each_member's_sign": {"agree": 5, "disagree": 0}, "on_each_pair's_order": {"agree": 9, "disagree": 0, "too_close_to_tell": 1}, "mean_difference": -1.68, "mean_absolute_difference_as_percent_of_the_mean_size": 2.6, "mean_absolute_difference_in_changes_between_members_as_percent_of_their_mean_size": 2.2}}}, {"quantity": "the enthalpy of the fastest path's highest saddle over the free reactants at 298 K, in kJ/mol", "methods_and_checks": ["Single points in def2-TZVPD in PySCF, on ωB97X-D3(BJ) structures (or in a few cases ωB97X-V's) that the learned potential OrbMol-v2 proposed, with harmonic thermal terms. Each is one reaction of free molecules in the gas, which was listed by rule, and the pair may react faster in another way. Against measurements on small molecules, ωB97M-V missed three of our five marks. Its reaction enthalpies are off by 7 kJ/mol on average (8%) in 27 cases with no transition metal, which passed, and by 20 (24%) in 14 with one, which missed. Its 16 rates of abstraction are off threefold on average, which passed. Its 12 other rates are off twentyfold, and their changes between like cases by 106%, which missed. The worst are its only two of transition metals: Ti(NMe2)4 with NH3 is ten million times too slow, for no known reason, and Fe(CO)4 with H2, which changes spin, 20,000 times too fast. Its 20 activation energies are off by 7 kJ/mol (42%), which missed. In that order CCSD(T), which lacks that Ti case, is off by 6%, 16%, elevenfold, eightfold and 21%. Four more cases have no calculated rate. Nearly all the rates are of silanes and germanes, and none is of Mo, W, Ru, Rh or Ir, nor of an exchange between centres, a silylation, an addition to an oxo or a transfer of O."], "members": [{"member": "Al(C2H5)(NH2)2 + NH3 → Al(NH2)3 + C2H6", "ωB97M-V": 43.4, "PW6B95-D3(BJ)": 42.6, "PBE0-D3(BJ)": 29.7, "r²SCAN-D4": 23.1}, {"member": "Al(C2H5)2(NH2) + NH3 → Al(C2H5)(NH2)2 + C2H6", "ωB97M-V": 33.2, "PW6B95-D3(BJ)": 32.1, "PBE0-D3(BJ)": 19.8, "r²SCAN-D4": 14.0}, {"member": "Ga(C2H5)(NH2)2 + NH3 → Ga(NH2)3 + C2H6", "ωB97M-V": 106.5, "PW6B95-D3(BJ)": 107.4, "PBE0-D3(BJ)": 93.3, "r²SCAN-D4": 87.5}, {"member": "Ga(C2H5)2(NH2) + NH3 → Ga(C2H5)(NH2)2 + C2H6", "ωB97M-V": 89.9, "PW6B95-D3(BJ)": 90.9, "PBE0-D3(BJ)": 77.5, "r²SCAN-D4": 72.5}, {"member": "Zn(C2H5)(NH2) + NH3 → Zn(NH2)2 + C2H6", "ωB97M-V": 107.0, "PW6B95-D3(BJ)": 107.1, "PBE0-D3(BJ)": 95.3, "r²SCAN-D4": 90.4}], "agreement": {"margin": 4.0, "all methods": {"on_each_member's_sign": {"agree": 5, "disagree": 0}, "on_each_pair's_order": {"agree": 9, "disagree": 0, "too_close_to_tell": 1}}, "PW6B95-D3(BJ) against ωB97M-V": {"on_each_member's_sign": {"agree": 5, "disagree": 0}, "on_each_pair's_order": {"agree": 9, "disagree": 0, "too_close_to_tell": 1}, "mean_difference": 0.02, "mean_absolute_difference_as_percent_of_the_mean_size": 1.0, "mean_absolute_difference_in_changes_between_members_as_percent_of_their_mean_size": 2.8}, "PBE0-D3(BJ) against ωB97M-V": {"on_each_member's_sign": {"agree": 5, "disagree": 0}, "on_each_pair's_order": {"agree": 9, "disagree": 0, "too_close_to_tell": 1}, "mean_difference": -12.9, "mean_absolute_difference_as_percent_of_the_mean_size": 16.9, "mean_absolute_difference_in_changes_between_members_as_percent_of_their_mean_size": 2.4}, "r²SCAN-D4 against ωB97M-V": {"on_each_member's_sign": {"agree": 5, "disagree": 0}, "on_each_pair's_order": {"agree": 9, "disagree": 0, "too_close_to_tell": 1}, "mean_difference": -18.5, "mean_absolute_difference_as_percent_of_the_mean_size": 24.3, "mean_absolute_difference_in_changes_between_members_as_percent_of_their_mean_size": 4.4}}}]}